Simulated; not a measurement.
{"film": "amorphous In–Zn oxide (In:Zn = 1:2)", "defect": "one H in an oxygen vacancy", "series": "Single H atoms in oxygen vacancies in amorphous In–Zn oxide (In:Zn = 1:2), from site to site", "method": "Plane-wave PAW DFT in our DFT code, at the one k-point (¼, ¼, ¼) and at the film's own fixed lattice. r²SCAN found the structures, with the middle of a smooth cutoff at 330 eV in the searches and then at 540 eV. HSE06, DD-PBE0 and HISS are single points at those structures, at 510 eV. DD-PBE0 has 1/ε∞ = 0.249 of exact exchange, by the film's calculated ε∞, and HISS is a double range-separated hybrid. An even number of electrons was relaxed without spin, and then tested for a lower magnetic state in r²SCAN, but in the hybrids only at saddles with a narrow gap. \"HSE06, relaxed\" is no single point, but has each structure converged again in HSE06. At each charge DFT relaxed starting structures about the site, and for a full shell that stayed there a learned potential proposed more. The lowest form at the site was taken, which needn't be the lowest in the cell. Where hops were searched, it then settled, step by step, into any lower minimum that it reaches with its electrons kept, either over less than 0.2 eV or, if that minimum is no hop away, by a way no higher than its lowest hop. Values are for the settled form unless they say otherwise. Only forms with the H on metal were searched, and a hydroxyl beside trapped electrons may lie lower. Further electrons count as the defect's if a metal within 4.2 Å of the H has a good share of them, so their trap may be a new bond beside it. Some starts at −1 moved metals or an O by 1 to 3 Å to make room for one, and how fast such a form arises is unknown. The learned potential followed up only the first round of those starts, and only where that gave a new or lower form. A hop moves an O or H by over 1.5 Å to another site, or changes what an H is bonded to. It keeps any trapped electrons at every minimum and saddle on its way, and in r²SCAN has a barrier back of at least 0.15 eV. Its barrier is r²SCAN's highest saddle over the start, with no zero-point energy or correction for images. Where it has several, those within 0.1 eV of that one were tested too, and some lower ones, as where its prefactor is large. Its rate adds the waiting time over any of them that lengthens the wait by a quarter or more in some method. An untested one may still be the slowest. A rate is along that one way, and counts no time in any minimum but the start. A hop's end may fall further. A single hop may be undone, so these aren't the activation energies of diffusion. Climbing-image nudged elastic bands (NEBs) ran towards the likeliest neighbouring minima. A saddle was sought at each hump, and any that converged was relaxed down both sides, until saddles, or NEBs with no hump, joined the two ends, or a few rounds had run. The lowest hops found are given, with each sort of end in turn. Rates are from harmonic transition-state theory with quantum modes and no thermal expansion, times Skodje and Truhlar's tunnelling factor for a parabolic barrier. A prefactor is one saddle's rate divided by exp(−barrier/kT), so it includes the zero-point energy, which the barrier leaves out. Every method's rate has r²SCAN's prefactor, in which any other mode within 15 cm⁻¹ of zero counts as 15. The modes are the whole cell's, at the lower cutoff. Structures and charges are r²SCAN's. In, Ga and Zn count as bonded to O within 2.65, 2.35 and 2.5 Å, and to H within 2.45, 2.2 and 2.25. A bond to O is broken or made if it passes that by 0.15 Å on both sides. Coordinates are in Å from the O, the vacant site, the H or the middle of two H.", "film's_making": "The film is modelled by 7 cubic, periodic and stoichiometric cells of 156 atoms, with no surface and no hydrogen of their own. A learned potential cooled each from a melt, at 10 K/ps from 1,900 to 700 K, at no pressure. 1 more of this film's cells was dropped for beginning to crystallise. r²SCAN relaxed the cells to zero pressure, though a cube keeps a shear stress of about 1 GPa, and aged them: it put a vacancy (neutral, and +2) or a proton at each O, or a hydride beside each metal atom, relaxed, undid that and relaxed again, and kept any form that was over 0.04 eV lower with no O–O or metal–metal bond. A wider search can still find lower ones. A sputtered or ALD film isn't made so, and its structure may differ.", "known_errors": "At 34 sites r²SCAN's search was repeated with twice the effort and another seed. Of their 50 lowest barriers, 37 stayed within 0.05 eV. The rest moved by a median of 24%, and three several-fold, mostly as the defect began in another form. At the full cutoff and with opposite finite differences, 12 hops' r²SCAN prefactors moved by 0.08 of a decade (root mean square; 20%), but the harmonic approximation itself wasn't tested. Converged again in cells eight times as large, in r²SCAN at the lower cutoff, 61 barriers moved by 0.10 eV (root mean square; 12% of their mean), and most where the defect rearranges the film widely. Nine more had saddles whose filled level lay over r²SCAN's conduction edge or within 0.3 eV of it, and at least four of those ionised. Even with their electrons kept at the defect, the nine fell by 25% on average (17% in HSE06 at those structures), and two by over 75%. At the same structures, 31 r²SCAN barriers differed in VASP by 0.05 eV (root mean square; 6%). Against the RPA at the same structures, 36 barriers of defects with H were on average 12% lower in r²SCAN, and 7 to 8% in HSE06 and DD-PBE0, while HISS's scattered by 12%. For 24 of bare vacancies, the root mean square difference was 5% in HSE06 and DD-PBE0, 10% in r²SCAN and 14% in HISS.", "lab_check": "We found no measured barrier or rate that is known to be this defect's, so these values are unchecked. Models of films' anneals and transistors' drift that were built on like calculations have missed their tests against measurements.", "cell": {"atoms": "In24 Zn48 O84", "side_Å": 12.61, "film's_density_g/cm³": 6.17}, "site": "cell 6, site 130 (Zn3), an O that was chosen at random, apart from its cell's others", "charges": [{"charge": "+1", "start": {"vacant_O_site_in_the_perfect_film": {"its_metals_(and_how_many_O_each_has)": "Zn at 1.86 Å (4 O), Zn at 1.90 Å (4 O), Zn at 1.90 Å (4 O)", "Bader_charge_e": -1.26, "electron's_potential_energy_over_the_mean_at_O_eV": 0.43}, "hydrogen_is": "H on metal", "hydrogen": [{"nearest_O_Å": 2.82, "its_metals": "Zn at 1.63 Å (3 O), Zn at 1.65 Å (3 O)", "Bader_charge_e": -0.39}]}, "search": "49 relaxations at neighbouring places, 27 NEBs and 26 saddles", "hops": [{"hop": "from H on metal to a hydroxyl", "saddles_on_the_way": 3, "H_moves_Å": [1.68], "film's_change": {"furthest_move": "Zn by 1.25 Å", "move_over_0.5_Å": "1 Zn, 1 In and 1 O", "bonds_broken": "2 In–O and 1 Zn–O", "bonds_made": "2 In–O and 1 Zn–O"}, "saddle": {"its_unstable_mode_moves_most": "H", "hydrogen": [{"nearest_O_Å": 1.443, "next_O_Å": 2.92, "between_those_O_Å": 3.17, "nearest_O's_metals": "Zn at 1.93 Å (4 O), Zn at 1.95 Å (4 O), Zn at 2.03 Å (4 O)", "its_metals": "Zn at 1.86 Å (3 O), Zn at 2.00 Å (3 O)", "Bader_charge_e": 0.03}], "atoms_within_3.5_Å_of_the_moving_H_xyz": "H 0.00 0.00 0.00; O -0.67 0.61 -1.12; Zn 1.61 0.65 0.66; Zn 0.21 -1.14 1.63; Zn 0.71 1.82 -1.73; Zn -0.74 -0.90 -2.35; O 2.46 1.12 -1.10; Zn 1.12 -2.69 -0.61; O 0.90 1.98 2.09; Zn -2.50 1.48 -0.97; O -1.90 -2.14 -1.36; O -1.60 -1.61 2.23; O 0.60 -3.11 1.15; In -2.90 -1.82 0.46", "imaginary_wavenumber_cm⁻¹": 1264}, "end": {"hydrogen_is": "a hydroxyl", "hydrogen": [{"nearest_O_Å": 0.976, "next_O_Å": 2.84, "between_those_O_Å": 3.0, "nearest_O's_metals": "Zn at 2.01 Å (4 O), Zn at 2.02 Å (4 O), Zn at 2.12 Å (4 O)", "Bader_charge_e": 0.56}], "trapped_electrons": {"of_the_highest_filled_level": "Zn with 3 O has 15% (and gains 0.50 e), Zn with 3 O has 12% (and gains 0.40 e), Zn with 3 O has 10% (and gains 0.25 e)", "closest_of_those_metals": "Zn–Zn at 2.45 Å, against 2.92 in the perfect film"}}, "end_over_the_start_eV": {"r²SCAN": -0.02, "HSE06": -0.06, "DD-PBE0": -0.06, "HISS": 0.04, "HSE06, relaxed": -0.06}, "barrier_eV": {"r²SCAN": 0.82, "HSE06": 0.89, "DD-PBE0": 0.9, "HISS": 1.08, "HSE06, relaxed": 0.9}, "barrier's_range_across_methods": {"eV": 0.26, "percent_of_their_mean": 29}, "zero-point_change_eV": -0.07, "rates": {"100 °C": {"prefactor_THz": 74.0, "log10_of_the_rate_per_second": {"r²SCAN": 2.8, "HSE06": 1.8, "DD-PBE0": 1.8, "HISS": -0.7, "HSE06, relaxed": 1.8}, "range_in_decades": 3.5, "H's_rate_over_D's": 4.6}, "250 °C": {"prefactor_THz": 22.0, "log10_of_the_rate_per_second": {"r²SCAN": 5.4, "HSE06": 4.8, "DD-PBE0": 4.7, "HISS": 2.9, "HSE06, relaxed": 4.7}, "range_in_decades": 2.5, "H's_rate_over_D's": 2.4}, "400 °C": {"prefactor_THz": 13.0, "log10_of_the_rate_per_second": {"r²SCAN": 7.0, "HSE06": 6.5, "DD-PBE0": 6.4, "HISS": 5.0, "HSE06, relaxed": 6.4}, "range_in_decades": 2.0, "H's_rate_over_D's": 1.9}}}, {"hop": "from H on metal to a hydroxyl", "saddles_on_the_way": 3, "H_moves_Å": [1.71], "film's_change": {"furthest_move": "O by 0.99 Å", "move_over_0.5_Å": "2 O", "bonds_broken": "2 In–O and 1 Zn–O", "bonds_made": "1 In–O and 2 Zn–O"}, "saddle": {"its_unstable_mode_moves_most": "H", "hydrogen": [{"nearest_O_Å": 1.444, "next_O_Å": 2.82, "between_those_O_Å": 2.86, "nearest_O's_metals": "Zn at 1.98 Å (4 O), Zn at 2.01 Å (5 O), In at 2.14 Å (5 O)", "its_metals": "Zn at 1.79 Å (3 O), Zn at 1.97 Å (3 O)", "Bader_charge_e": 0.03}], "atoms_within_3.5_Å_of_the_moving_H_xyz": "H 0.00 0.00 0.00; O -0.92 -0.86 -0.71; Zn 0.26 -0.53 1.69; Zn 1.44 1.25 0.48; Zn 0.44 -2.33 -0.85; Zn -0.81 -0.14 -2.55; O -1.03 1.68 -2.01; O 0.46 -2.50 1.24; O -1.63 -0.81 2.27; In -2.75 -0.88 0.41; O 2.30 1.86 -1.22; Zn 0.61 2.60 -1.83; O 0.75 2.71 1.93", "imaginary_wavenumber_cm⁻¹": 1277}, "end": {"hydrogen_is": "a hydroxyl", "hydrogen": [{"nearest_O_Å": 0.98, "next_O_Å": 2.02, "between_those_O_Å": 2.71, "nearest_O's_metals": "Zn at 2.15 Å (5 O), Zn at 2.15 Å (4 O), In at 2.26 Å (6 O)", "Bader_charge_e": 0.57}], "trapped_electrons": {"of_the_highest_filled_level": "Zn with 3 O has 21% (and gains 0.52 e), Zn with 3 O has 17% (and gains 0.40 e)", "closest_of_those_metals": "Zn–Zn at 2.42 Å, against 2.92 in the perfect film"}}, "end_over_the_start_eV": {"r²SCAN": 0.2, "HSE06": 0.19, "DD-PBE0": 0.22, "HISS": 0.44, "HSE06, relaxed": 0.17}, "barrier_eV": {"r²SCAN": 1.07, "HSE06": 1.1, "DD-PBE0": 1.11, "HISS": 1.32, "HSE06, relaxed": 1.08}, "barrier's_range_across_methods": {"eV": 0.26, "percent_of_their_mean": 23}, "zero-point_change_eV": -0.09, "rates": {"100 °C": {"prefactor_THz": 1700.0, "log10_of_the_rate_per_second": {"r²SCAN": 0.8, "HSE06": 0.4, "DD-PBE0": 0.2, "HISS": -2.6, "HSE06, relaxed": 0.7}, "range_in_decades": 3.5, "H's_rate_over_D's": 4.4}, "250 °C": {"prefactor_THz": 500.0, "log10_of_the_rate_per_second": {"r²SCAN": 4.4, "HSE06": 4.1, "DD-PBE0": 4.0, "HISS": 1.9, "HSE06, relaxed": 4.3}, "range_in_decades": 2.5, "H's_rate_over_D's": 2.3}, "400 °C": {"prefactor_THz": 310.0, "log10_of_the_rate_per_second": {"r²SCAN": 6.5, "HSE06": 6.3, "DD-PBE0": 6.2, "HISS": 4.6, "HSE06, relaxed": 6.4}, "range_in_decades": 1.9, "H's_rate_over_D's": 1.9}}, "notes": ["At the end, in r²SCAN, the highest filled level lies over the conduction edge or within 0.3 eV of it, so in a larger cell the band may take its electrons."]}, {"hop": "H moves among the metals", "saddles_on_the_way": 3, "H_moves_Å": [3.3], "film's_change": {"furthest_move": "O by 1.38 Å", "move_over_0.5_Å": "3 O and 2 Zn", "bonds_broken": "1 In–O and 1 Zn–O", "bonds_made": "1 In–O and 2 Zn–O"}, "saddle": {"its_unstable_mode_moves_most": "H", "hydrogen": [{"nearest_O_Å": 2.569, "its_metals": "Zn at 1.59 Å (3 O), Zn at 2.15 Å (3 O), Zn at 2.16 Å (4 O)", "Bader_charge_e": -0.37}], "atoms_within_3.5_Å_of_the_moving_H_xyz": "H 0.00 0.00 0.00; Zn -1.31 -0.49 -0.75; Zn 0.17 -1.97 0.85; Zn -0.27 2.13 -0.19; O 1.76 1.73 0.70; O -0.34 -2.30 -1.10; O -1.20 1.86 1.40; O 2.41 -0.54 -1.55; O -2.57 -1.32 0.46; Zn 0.61 1.89 2.28; O 0.54 2.32 -1.94; Zn 1.57 -2.36 -1.51; In 2.45 1.68 -1.34; O 2.00 -2.55 0.49; O -2.69 -0.42 -2.11", "imaginary_wavenumber_cm⁻¹": 201}, "end": {"hydrogen_is": "H on metal", "hydrogen": [{"nearest_O_Å": 2.356, "its_metals": "Zn at 1.54 Å (3 O), Zn at 1.76 Å (4 O)", "Bader_charge_e": -0.37}]}, "end_over_the_start_eV": {"r²SCAN": 1.49, "HSE06": 1.51, "DD-PBE0": 1.52, "HISS": 1.55, "HSE06, relaxed": 1.5}, "barrier_eV": {"r²SCAN": 1.72, "HSE06": 1.76, "DD-PBE0": 1.77, "HISS": 1.83, "HSE06, relaxed": 1.77}, "barrier's_range_across_methods": {"eV": 0.11, "percent_of_their_mean": 6}, "zero-point_change_eV": -0.03, "rates": {"100 °C": {"prefactor_THz": 49.0, "log10_of_the_rate_per_second": {"r²SCAN": -9.5, "HSE06": -10.1, "DD-PBE0": -10.2, "HISS": -11.0, "HSE06, relaxed": -10.1}, "range_in_decades": 1.5, "H's_rate_over_D's": 1.4}, "250 °C": {"prefactor_THz": 46.0, "log10_of_the_rate_per_second": {"r²SCAN": -2.9, "HSE06": -3.3, "DD-PBE0": -3.4, "HISS": -4.0, "HSE06, relaxed": -3.3}, "range_in_decades": 1.1, "H's_rate_over_D's": 1.3}, "400 °C": {"prefactor_THz": 44.0, "log10_of_the_rate_per_second": {"r²SCAN": 0.8, "HSE06": 0.4, "DD-PBE0": 0.4, "HISS": 0.0, "HSE06, relaxed": 0.4}, "range_in_decades": 0.8, "H's_rate_over_D's": 1.2}}}]}], "note_on_the_runs": "A run of rough relaxations has up to four, with the time of all and the steps of the longest.", "run_times": ["rough r²SCAN relaxations of a search, in our DFT code, 18 runs (156 atoms): 169 to 384 s each on 8 vCPUs (AMD EPYC, Intel Xeon).", "rough r²SCAN bands, with their saddles and descents, in our DFT code, 27 runs (156 atoms): 144 to 1,053 s each on 8 vCPUs (AMD EPYC).", "r²SCAN saddle search and single point, in our DFT code, 3 runs (156 atoms): 199 to 433 s each on 8 vCPUs (AMD EPYC, Intel Xeon).", "single points in HSE06, DD-PBE0, HISS, with the search for lower states, in our DFT code, 6 runs (156 atoms): 581 to 2,399 s each on 16 vCPUs (AMD EPYC, Intel Xeon).", "HSE06 saddle search and single point, in our DFT code, 2 runs (156 atoms): 657 to 2,511 s each on 16 vCPUs (Intel Xeon).", "r²SCAN relaxation and single point, in our DFT code, 3 runs (156 atoms): 138 to 153 s each on 8 vCPUs (AMD EPYC).", "HSE06 relaxation and single point, in our DFT code, 3 runs (156 atoms): 396 to 842 s each on 16 vCPUs (AMD EPYC, Intel Xeon).", "the whole cell's rough r²SCAN force constants, by finite differences, in our DFT code, 4 runs (156 atoms): 12,801 to 31,070 s each on 4 vCPUs (AMD EPYC, Intel Xeon).", "HSE06 saddle search and single point, in our DFT code (156 atoms): 34 s on one H100."]}